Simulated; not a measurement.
{"formula": "Y2Pt6Sn", "space_group": "C2/m", "property": "Bader charges", "method": {"name": "r²SCAN, with Bader's analysis of the density", "program": "our DFT code", "known_error": "In our tests on over 100 crystals, our DFT code's and VASP's mean charges of an element differed by 0.01 e in the median, and by about 0.3 e at most, in perchlorates, where our DFT code's match a calculation with all the electrons."}, "notes": ["A Bader charge is not an oxidation state: in a salt it's usually smaller, and in an alloy it also counts how the atoms share the space.", "Our own script averages the atoms' charges, and gives any maximum of the density on a bond between two like atoms of a non-metal or metalloid to those atoms.", "Electrons between the atoms, as in an electride, count as an atom's unless the density has a maximum there.", "The values leave out spin–orbit coupling."], "values": {"mean_charges_e": {"Y": 1.87, "Pt": -0.76, "Sn": 0.86}, "mean_basin_volumes_Å3": {"Y": 14.6, "Pt": 20.9, "Sn": 15.4}}, "structure": {"cell": {"a": 9.7, "b": 5.649, "c": 6.394, "beta": 103.43}, "sites": [["Y", "4i", 0.356, 0, 0.1489], ["Pt", "4i", 0.1245, 0, 0.685], ["Pt", "8j", 0.1349, 0.2615, 0.3196], ["Sn", "2a", 0, 0, 0]], "relaxed_in": "r²SCAN", "starting_structure": "a guess, made by putting other elements into a known structure and scaling its cell"}, "ground_state": {"method": "r²SCAN", "program": "our DFT code", "energy_above_hull_meV_per_atom": 53, "magnetic_order": "none"}, "run_times": {"this_property": ["Our DFT code, r²SCAN single point with Bader charges (9 atoms, 540 k-points): 17 s on 16 vCPUs (AMD EPYC)."]}}